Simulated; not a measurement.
{"property": "local vibrational modes of a defect", "host": "4H-SiC", "formula": "SiC", "defect": "P on a site of C paired with an interstitial C", "symbol": "P_C–C_i", "charge": "+1", "space_group_of_the_host": "P6_3mc", "series": ["Local modes of an interstitial C paired with another defect, in 4H-SiC", "Local modes of P_C–C_i in 4H-SiC, by charge", "Local modes of P_C–C_i(+1) across hosts"], "method": "Every value is calculated by DFT, and not measured, in the plane-wave PAW program VASP 6.6.1, and is in the meta-GGA r²SCAN unless it's under another method's name. The cell has 96 sites, on the lattice of r²SCAN in our DFT code, with one mean-value k-point, a cutoff of 500 eV and the PAW files C_GW_new, P_GW and Si. Its charge has a uniform background, and its forces no correction for that. Each run began with a rough one in PBEsol, from neutral atoms, whose mismatch in charge can set off a BRMIX warning there. The form and spin that it starts from were the lowest at this charge in HSE06, in a search of many sites, shapes and spins in our DFT code, on an earlier build, and in further relaxations that bettered it, in which this charge is stable for some Fermi levels. That leaves out states whose carrier spreads into the host's bands. Such a search misses a lower form in about 4% of cases. r²SCAN relaxed that start, and moved the light atom (C#1) by ±0.02 Å along three axes. The other force constants began as the perfect supercell's in r²SCAN, with guessed springs for new bonds. Those that a local mode needs were then calculated, by further moves along it, until at least 95% of it lay along calculated moves. That analysis is by our own code. To compare methods, the screened hybrid HSE06 and the GGAs PBEsol and RPBE were each set to relax the defect in that cell, and to move it there along the highest of those modes, up to three (only the highest of a degenerate set), allowing for a small change in their shape. All keep that one lattice. Each method's own would change its values. There is no dispersion term, spin–orbit coupling, temperature or zero-point expansion of the lattice.", "lab_check": "For modes of heavier atoms, r²SCAN passed a check against 45 measured lines in semiconductors, with none in an oxide. It found no mode for one. Its harmonic values of the rest were 2.0% off on average and 9% at worst, and its changes between defects in one host were 8% off, with the right sign in 269 of the 270 that were over 3%. HSE06 was about 2% off, and PBEsol and RPBE 3 to 4% too low. Over both H and heavier atoms, 45 isotope shifts were 4.6% off. Most of the measured lines were read in abstracts, reviews and tables, and no mode in a gap of the host's bands was among them.", "known_error": "In 95 defects in oxides, nitrides and other crystals with wide gaps, a cell of about twice this size changed local modes by 0.5% on average and 2.6% at most, but for one that relaxed otherwise. A 2×2×2 k-mesh changed those of about 120 defects by 0.2% on average and 3% at most. Harder PAW files at 950 eV changed 115 defects' modes by 0.5% on average and 7% at most. Moving every atom changed three defects' by at most 0.2%. A mode near a band's edge can count as local in one cell and not in another, and one can be missed if it's weakly localised, above all in a gap, or if it lies mostly on a displaced neighbour. Under 1,000 cm⁻¹ HSE06's values, which come from its forces, are now and then rough. ", "definitions": "A local mode here lies outside the perfect crystal's phonon bands (over 1% above their top, or in a gap and 2.5% clear of them), and has at least 30% of its kinetic energy on the light atoms and their neighbours. The defect's other atoms may have modes of their own, which are given apart, and only where they were calculated and lie over 2% above the bands. The point group is that of the atoms within about 3 Å of the defect, to 0.05 Å. Modes that it makes degenerate are given as one, at their mean, since the cell's shape and its k-points can split them, and can lower the point group too. Wavenumbers are harmonic unless they're called anharmonic, and are for each element's commonest isotope. Whether a mode shows in infrared absorption or Raman scattering isn't calculated. A light atom's force constants and own wavenumbers are with every other atom held, along its three principal axes, and aren't lines of a spectrum. Its quartiles are those of the wavenumbers among which its kinetic energy along that axis is shared once all atoms move. Inside the host's bands these are rough, since they rest mostly on the perfect crystal's force constants, and are no sharp lines. A small v is a vacancy.", "notes": ["The two parts aren't bonded to each other, but lie on opposite sides of one Si."], "structure_in_r²SCAN": {"shape": "One P lies on a 4-fold site of C, with 4 Si at 2.15 to 2.28 Å. One C lies 0.80 Å from a 4-fold site of C, with 1 C at 1.36 Å and 3 Si at 1.84 to 1.91 Å. Those two atoms are 4.17 Å apart. Of the host's other atoms, these have drawn apart: Si–C from 1.89 to 2.57 Å and Si–C from 1.89 to 2.55 Å.", "point_group": "Cs", "atoms_Å": {"C#1": "0.000 0.000 0.000", "C#2": "0.020 0.895 -1.024", "Si#3": "-1.693 -0.719 0.012", "Si#4": "1.717 -0.703 0.019", "Si#5": "0.014 0.363 1.870", "P#6": "0.014 0.390 4.153", "Si#7": "0.026 2.481 -0.124", "Si#8": "0.009 0.448 -2.788"}, "largest_force_left_eV/Å": 0.005}, "electrons_in_r²SCAN": {"net_spin_μB": 0, "least_gap_within_one_spin_at_the_k_point_eV": 1.16, "energies_of_other_net_spins_above_it_unrelaxed_eV": {"2 μB": 0.71}}, "top_of_the_host's_phonon_bands_in_r²SCAN": "956 cm⁻¹, from the force constants of a perfect cell of 160 sites. Those lack the long-range field of the longest longitudinal optical waves, which may lie higher, or in a gap. Without that field a gap among the optical bands can also close, and a mode in it then isn't listed.", "local_modes": [{"r²SCAN_wavenumber_cm⁻¹": 1488, "degeneracy": 1, "lies": "56% above the host's phonon bands", "motion": "It mainly stretches C#2–C#1.", "shares_of_its_kinetic_energy": {"C#1": 0.51, "C#2": 0.48}, "moves_for_a_longest_of_1": {"C#1": "-0.03 -0.63 0.77", "C#2": "0.02 0.57 -0.79"}, "changes_of_bonds_with_those_moves": {"C#1–C#2": 1.97, "C#1–Si#3": -0.28, "C#1–Si#4": -0.22, "C#1–Si#5": -0.65}, "direction_of_C#1's_move": "39° from the c axis", "isotopes_in_r²SCAN": [{"change": "¹³C in place of ¹²C at C#1", "wavenumber_cm⁻¹": 1459, "shift_cm⁻¹": -29.3}, {"change": "¹³C in place of ¹²C at C#2", "wavenumber_cm⁻¹": 1461, "shift_cm⁻¹": -27.8}], "by_method_cm⁻¹": {"r²SCAN": 1488, "HSE06": 1528, "PBEsol": 1471, "RPBE": 1465}, "methods'_range_as_%_of_their_mean": 4.3}, {"r²SCAN_wavenumber_cm⁻¹": 986, "degeneracy": 1, "lies": "3% above the host's phonon bands, but so near them that the longest longitudinal optical waves, which the cell lacks, may reach it", "motion": "It's mostly a motion of other atoms, with under a tenth of its kinetic energy on C#1.", "shares_of_its_kinetic_energy": {"C#2": 0.7, "Si#7": 0.1, "Si#8": 0.1, "C#1": 0.02}, "moves_for_a_longest_of_1": {"C#1": "-0.01 -0.16 0.06", "C#2": "0.01 0.71 0.70", "Si#7": "-0.01 -0.19 -0.16", "Si#8": "0.00 -0.10 -0.22"}, "isotopes_in_r²SCAN": [{"change": "¹³C in place of ¹²C at C#1", "wavenumber_cm⁻¹": 985, "shift_cm⁻¹": -0.8}, {"change": "¹³C in place of ¹²C at C#2", "no_value": "It then mixes with other modes, or no longer counts as local."}], "by_method_cm⁻¹": {"r²SCAN": 986, "HSE06": 988, "PBEsol": 959, "RPBE": 968}, "methods'_range_as_%_of_their_mean": 2.9}, {"r²SCAN_wavenumber_cm⁻¹": 669, "degeneracy": 1, "lies": "in the gap between the host's phonon bands, from 627 to 740 cm⁻¹", "motion": "It mainly stretches Si#5–C#1.", "shares_of_its_kinetic_energy": {"C#1": 0.47, "Si#5": 0.2, "Si#8": 0.03, "C#2": 0.03}, "moves_for_a_longest_of_1": {"C#1": "0.06 -0.61 -0.79", "C#2": "0.01 0.19 -0.16", "Si#4": "-0.01 0.03 -0.08", "Si#5": "-0.03 0.17 0.39", "P#6": "0.00 -0.04 -0.09", "Si#8": "0.01 -0.10 0.14"}, "changes_of_bonds_with_those_moves": {"C#1–Si#3": -0.18, "C#1–Si#4": -0.29, "C#1–Si#5": 1.31}, "direction_of_C#1's_move": "38° from the c axis", "isotopes_in_r²SCAN": [{"change": "¹³C in place of ¹²C at C#1", "wavenumber_cm⁻¹": 657, "shift_cm⁻¹": -11.8}, {"change": "³⁰Si in place of ²⁸Si at Si#5", "wavenumber_cm⁻¹": 664, "shift_cm⁻¹": -4.3}], "by_method_cm⁻¹": {"r²SCAN": 669, "HSE06": 678, "PBEsol": 659, "RPBE": 663}, "methods'_range_as_%_of_their_mean": 3.0}], "light_atoms_in_r²SCAN": [{"atom": "C#1", "neighbours_Å": {"C#2": 1.36, "Si#3": 1.839, "Si#4": 1.856, "Si#5": 1.905}, "principal_axes": [{"axis": "-0.04 -0.62 0.78", "force_constant_eV/Å²": 55.7, "own_wavenumber_cm⁻¹": 1123, "quartiles_cm⁻¹": [560, 1490, 1490]}, {"axis": "-1.00 -0.02 -0.07", "force_constant_eV/Å²": 25.0, "own_wavenumber_cm⁻¹": 753, "quartiles_cm⁻¹": [720, 790, 910]}, {"axis": "-0.06 0.78 0.62", "force_constant_eV/Å²": 17.3, "own_wavenumber_cm⁻¹": 627, "quartiles_cm⁻¹": [560, 670, 670]}]}], "bonds_by_method_Å": {"C#1–C#2": {"r²SCAN": 1.36, "HSE06": 1.355, "PBEsol": 1.363, "RPBE": 1.367}}, "host_crystal": {"primitive_cell_Å": ["3.0779 0.0000 0.0000", "-1.5390 2.6655 0.0000", "0.0000 0.0000 10.0772"], "supercell_matrices": {"96 sites": [[4, 2, 0], [-2, 2, 0], [1, 2, 1]]}}, "run_times": ["r²SCAN relaxation, force constants and local modes, in VASP, in the small cell (97 atoms): 1,871 s on 16 vCPUs (AMD EPYC).", "HSE06 relaxation and displacements, in VASP, in the small cell (97 atoms): 889 s on 32 vCPUs (Intel Xeon).", "PBEsol relaxation and displacements, in VASP, in the small cell (97 atoms): 216 s on 16 vCPUs (Intel Xeon).", "RPBE relaxation and displacements, in VASP, in the small cell (97 atoms): 190 s on 16 vCPUs (Intel Xeon).", "r²SCAN single point at another spin, in VASP, in the small cell (97 atoms): 100 s on 16 vCPUs (Intel Xeon)."]}